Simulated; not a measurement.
{"formula": "Zr5BiP2", "space_group": "I4/mcm", "property": "orbital make-up of the electronic states", "method": {"name": "r²SCAN, with Löwdin's projections of the states", "program": "our DFT code", "known_error": "In our tests on 61 crystals, our DFT code and VASP agreed within 0.05 eV on a centre and 1 point on a share nine times in ten, but another choice of orbitals often changes a share by 10 to 60% of itself, and typically moves a centre by 0.1 eV, or by 0.3 for an early metal's d and 0.7 for a metal's p."}, "notes": ["Our DFT code projects the states on free atoms' orbitals, made orthogonal by Löwdin's method, and our own script averages over energy, so counts and shares are approximate.", "A shell's centre is the mean energy of the middle 80% of its filled states, over all its element's atoms, and its marks are the means around their 10% and 90% points. Its count includes its share of the bonds, so a formally empty shell has one too.", "Energies are from the Fermi level, and states are counted down to −17 eV. A shell may have gaps between its marks, so its centre is a mean and needn't be a level. Weight in a distant band can pull a mark far out, and the centre too.", "Densities of states are of both spins, and are converged to about 5%, except beside narrow peaks and in dips. Those at the Fermi level are averaged over about 0.1 eV, so beside a steep edge they take in its tail.", "The rest of the states lies in shells that aren't named, such as most elements' outer s, or in no orbital, as between the atoms. Most metals' empty p shells aren't projected on, so their neighbours' counts and shares take in part of that weight.", "These states are calculated without spin–orbit coupling, which would split Bi 6p."], "values": {"filled_shells": {"Zr 4d": {"electrons_per_atom": 3.2, "centre_eV": -1.94, "lower_mark_eV": -6.2, "upper_mark_eV": -0.3}, "Bi 6s": {"electrons_per_atom": 1.5, "centre_eV": -11.8, "lower_mark_eV": -12.2, "upper_mark_eV": -10.9}, "Bi 6p": {"electrons_per_atom": 3.6, "centre_eV": -3.5, "lower_mark_eV": -5.1, "upper_mark_eV": -2.5}, "P 3p": {"electrons_per_atom": 3.6, "centre_eV": -4.12, "lower_mark_eV": -5.6, "upper_mark_eV": -2.4}}, "states_at_the_fermi_level_per_eV_per_atom": 0.48, "mean_states_per_eV_per_atom_in_ranges_from_the_fermi_level": {"−1.5 to 0 eV": 0.89, "−0.3 to 0 eV": 0.69, "0 to 0.3 eV": 0.39, "0 to 1.5 eV": 0.46}, "shares_at_the_fermi_level_percent": {"Zr 4d": 84, "P 3p": 6, "Bi 6p": 2, "the rest": 8}, "states_at_the_fermi_level_per_eV_per_atom_of_its_element": {"Zr 4d": 0.64, "Bi 6s": 0.009, "Bi 6p": 0.059, "P 3p": 0.11}}, "structure": {"cell": {"a": 7.083, "c": 12.721}, "sites": [["Zr", "4c", 0, 0, 0], ["Zr", "16l", 0.156, 0.656, 0.1366], ["Bi", "4a", 0, 0, 0.25], ["P", "8h", 0.3565, 0.8565, 0]], "relaxed_in": "r²SCAN", "starting_structure": "a guess, made by putting other elements into another crystal's structure, and relaxing or resizing it with learned potentials"}, "ground_state": {"method": "r²SCAN", "program": "our DFT code", "energy_above_hull_meV_per_atom": 0, "magnetic_order": "none"}, "notes_on_the_results": {"notes": ["Within 1.5 eV of the Fermi level the density of states, per eV and atom and averaged over about 0.1 eV, is highest (1.50) at −0.85 eV. It stays above half of that from −1.13 to −0.18 eV. Within 1.5 eV of the Fermi level it is lowest (0.33) at the lower end of that range."]}, "run_times": {"this_property": ["Our DFT code, r²SCAN single point with density of states (16 atoms, 6×6×6 k-mesh, 11×11×11 k-mesh for the density of states): 29 s on 16 vCPUs (AMD EPYC)."]}}